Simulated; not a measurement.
{"series": "Paramagnetic defects on a site of Mg in rock-salt MgO, at the charge +3", "what_changes": "what is there (a small v is a vacancy)", "about": "These values are gathered from the members' own records, and the series may have further members that aren't given here. A pair of members is compared in the methods that have both. The methods disagree on it if two put it in opposite orders, each by more than any stated margin, and it's otherwise too close to tell if one is within that margin. Signs are counted likewise. A percentage is null where the mean size is within the margin. Agreement between methods doesn't show that they're right.", "quantities": [{"quantity": "the principal hyperfine coupling of ²⁵Mg, for the shell and along the axis where it's largest in HSE06, in MHz", "methods_and_checks": ["These are calculated by DFT in VASP, in HSE06, a dielectric-dependent PBE0, r²SCAN and PBEsol, all at HSE06's static structure, with no spin–orbit coupling. Even in the hybrids, a small isotropic part can be off by tens of per cent or more for that reason, as each record's tests on radicals show. Each cell has one k-point. For the same spin density a coupling goes as 1/S. Against measured couplings, HSE06's median error in size was 7% for nuclei other than transition-metal guests' own, which passed our check, and 39% for those, which missed it: d³ and d⁵ ions were too small, and the d⁷ and d⁸ ions of Co, Ni and Cu too large."], "members": [{"member": "Os_Mg, S = 3/2", "note": "the PAW file's error in its metal's a is large", "HSE06": -1.05, "DD-PBE0": -0.99, "r²SCAN": -1.1, "PBEsol": -1.31}, {"member": "Re_Mg, S = 1", "HSE06": -1.46, "DD-PBE0": -1.34, "r²SCAN": -1.57, "PBEsol": -1.95}, {"member": "Tc_Mg, S = 1", "HSE06": -1.45, "DD-PBE0": -1.35, "r²SCAN": -1.57, "PBEsol": -1.9}], "agreement": {"margin": 1.0, "all methods": {"on_each_member's_sign": {"agree": 2, "disagree": 0, "too_close_to_tell": 1}, "on_each_pair's_order": {"agree": 0, "disagree": 0, "too_close_to_tell": 3}}, "DD-PBE0 against HSE06": {"on_each_member's_sign": {"agree": 2, "disagree": 0, "too_close_to_tell": 1}, "on_each_pair's_order": {"agree": 0, "disagree": 0, "too_close_to_tell": 3}, "mean_difference": 0.0933, "mean_absolute_difference_as_percent_of_the_mean_size": 7.1, "mean_absolute_difference_in_changes_between_members_as_percent_of_their_mean_size": null}, "r²SCAN against HSE06": {"on_each_member's_sign": {"agree": 3, "disagree": 0}, "on_each_pair's_order": {"agree": 0, "disagree": 0, "too_close_to_tell": 3}, "mean_difference": -0.0933, "mean_absolute_difference_as_percent_of_the_mean_size": 7.1, "mean_absolute_difference_in_changes_between_members_as_percent_of_their_mean_size": null}, "PBEsol against HSE06": {"on_each_member's_sign": {"agree": 3, "disagree": 0}, "on_each_pair's_order": {"agree": 0, "disagree": 0, "too_close_to_tell": 3}, "mean_difference": -0.4, "mean_absolute_difference_as_percent_of_the_mean_size": 30.3, "mean_absolute_difference_in_changes_between_members_as_percent_of_their_mean_size": null}}}, {"quantity": "the principal hyperfine coupling of ¹⁷O, for the shell and along the axis where it's largest in HSE06, in MHz", "methods_and_checks": ["These are calculated by DFT in VASP, in HSE06, a dielectric-dependent PBE0, r²SCAN and PBEsol, all at HSE06's static structure, with no spin–orbit coupling. Even in the hybrids, a small isotropic part can be off by tens of per cent or more for that reason, as each record's tests on radicals show. Each cell has one k-point. For the same spin density a coupling goes as 1/S. Against measured couplings, HSE06's median error in size was 7% for nuclei other than transition-metal guests' own, which passed our check, and 39% for those, which missed it: d³ and d⁵ ions were too small, and the d⁷ and d⁸ ions of Co, Ni and Cu too large."], "members": [{"member": "Os_Mg, S = 3/2", "note": "the PAW file's error in its metal's a is large", "HSE06": -7.77, "DD-PBE0": -8.29, "r²SCAN": -10.7, "PBEsol": -5.63}, {"member": "Re_Mg, S = 1", "HSE06": -15.0, "DD-PBE0": -15.3, "r²SCAN": -17.9, "PBEsol": -13.4}, {"member": "Tc_Mg, S = 1", "HSE06": -14.6, "DD-PBE0": -14.8, "r²SCAN": -16.6, "PBEsol": -13.1}], "agreement": {"margin": 1.0, "all methods": {"on_each_member's_sign": {"agree": 3, "disagree": 0}, "on_each_pair's_order": {"agree": 2, "disagree": 0, "too_close_to_tell": 1}}, "DD-PBE0 against HSE06": {"on_each_member's_sign": {"agree": 3, "disagree": 0}, "on_each_pair's_order": {"agree": 2, "disagree": 0, "too_close_to_tell": 1}, "mean_difference": -0.34, "mean_absolute_difference_as_percent_of_the_mean_size": 2.7, "mean_absolute_difference_in_changes_between_members_as_percent_of_their_mean_size": 4.4}, "r²SCAN against HSE06": {"on_each_member's_sign": {"agree": 3, "disagree": 0}, "on_each_pair's_order": {"agree": 2, "disagree": 0, "too_close_to_tell": 1}, "mean_difference": -2.61, "mean_absolute_difference_as_percent_of_the_mean_size": 21.0, "mean_absolute_difference_in_changes_between_members_as_percent_of_their_mean_size": 12.9}, "PBEsol against HSE06": {"on_each_member's_sign": {"agree": 3, "disagree": 0}, "on_each_pair's_order": {"agree": 2, "disagree": 0, "too_close_to_tell": 1}, "mean_difference": 1.75, "mean_absolute_difference_as_percent_of_the_mean_size": 14.0, "mean_absolute_difference_in_changes_between_members_as_percent_of_their_mean_size": 8.9}}}]}